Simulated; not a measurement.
{"material": "C2/c Bi₂Se₃O₁₀(110) on Cmce LaOS(110)", "family": "junctions of semiconductors and insulators", "design": {"substrate": "LaOS", "film": "Bi2Se3O10", "fit": 1}, "method": "One abrupt interface between two stoichiometric slabs in vacuum, at 0 K, with the film strained to the substrate. Indices are on the axes of each space group's standard setting. Each crystal was relaxed beforehand in r²SCAN+rVV10 in VASP. The learned potential PET-MAD ranked its faces and endings, and with D3 chose the arrangement, and but for magnetic metals and some other magnets set the film's thinning and inner displacements and each slab's far face, which DFT holds as they are. r²SCAN+rVV10 in our DFT code (PAW, 480 eV, dipole correction) relaxed up to 6 Å on each side of the interface, and the same atoms of each slab alone, for up to three pairs of endings. The values are those of the pair with the highest work of separation less the cost of its two cuts, which is the potential's less what the bare slabs gain in DFT. Band edges are those of the unstrained bulk crystals in HSE06, plus any spin–orbit shift, lined up by the atoms' potentials in each slab's middle, and followed to the interface along any field there. The spin–orbit shifts of Bi₂Se₃O₁₀ are HSE06's own, on that build. They're how far the whole zone's edges move, against the mean potential, when the coupling is turned on. The spin–orbit shifts of LaOS are from r²SCAN in VASP.", "check_against_measurements": {"summary": "The valence offsets were compared with published measurements on 103 pairs, whatever face was measured, and the conduction offsets on 40, many of them derived from measured gaps. They were 0.91 and 0.93 eV off (root mean square). Half of the valence offsets were within 0.38 eV, but 19 missed by over 1 eV, and the worst by 3.9 eV. Sorted afterwards, those with a face that is said to be made neutral by a partly filled plane, or with a warning of a field, did no better than predicting no change, and those with a gap of over 6 eV were about 1.2 eV off. The work and the dipole are unchecked. About a fifth of the library was added after this comparison: most of its magnets, ordered alloys and semimetals, every crystal of over 24 atoms, and those with Pr, Nd or a noble gas.", "properties": {"valence offset": {"bar": "missed, with a mean error in a change of 0.92 eV, against a bar of 0.35 and 1.76 for predicting no change", "least_change_taken_as_resolved": "0.95 eV"}, "conduction offset": {"bar": "missed, with a mean error in a change of 0.70 eV, against a bar of 0.35 and 1.42 for predicting no change", "least_change_taken_as_resolved": "0.95 eV"}}}, "known_limit": "Our DFT code often warns that a k-mesh, which is shifted off Γ, lacks the crystal's symmetry. For 107 bulk crystals with that warning, the HSE06 gaps were within 0.1 eV of VASP's. Its effect on the slabs is untested.", "warnings": ["Only those faces of Bi₂Se₃O₁₀ that have small cells were tried, so it may have one of lower energy.", "Nothing tests how far the two crystals would react in time, or whether this interface could be grown. Other faces, endings or oxygen contents can give very different values."], "caution": "Some of these results are doubtful; see the notes after them.", "substrate": {"formula": "LaOS", "space_group": "Cmce", "lattice_lengths_A": [13.189, 5.927, 5.923], "face": "(110)", "cells_in_the_ending": 1, "outer_planes_before_relaxing": "LaS, O₂ at 0.9 Å, LaS at 1.6 Å, LaS at 2.8 Å", "on_the_relaxed_bare_face": "each element's outermost atom lies at a depth of 0.0 Å for S, 0.3 Å for La and 1.0 Å for O", "hse06_gap_eV": 2.51, "r2scan_rvv10_gap_without_spin_orbit_coupling_eV": 1.82, "spin_orbit_coupling_included": true, "bare_ionisation_energy_eV": 3.76, "bare_electron_affinity_eV": 1.25}, "film": {"formula": "Bi2Se3O10", "space_group": "C2/c", "lattice_lengths_A": [15.754, 7.417, 8.029], "face": "(110)", "cells_in_the_ending": 1, "outer_planes_before_relaxing": "O, O at 0.3 Å, Se at 0.6 Å, O at 1.0 Å (the cut goes through a plane of O₂, and leaves it partly filled, with O)", "on_the_relaxed_bare_face": "each element's outermost atom lies at a depth of 0.0 Å for O, 0.5 Å for Se and 1.9 Å for Bi", "note": "The lattice lengths are the unstrained crystal's, and the bare levels the strained film's.", "hse06_gap_eV": 4.45, "r2scan_rvv10_gap_without_spin_orbit_coupling_eV": 3.95, "spin_orbit_coupling_included": true, "bare_ionisation_energy_eV": 8.02, "bare_electron_affinity_eV": 3.58}, "fit": "2 cells of Bi₂Se₃O₁₀(110) on 3 of LaOS(110), with [1-12] along [1-12], in 128.5 Å² and 306 atoms; the film is strained by +2.1% and −4.0% in the plane and +1.5% along its normal", "values": {"valence_offset_eV": -3.28, "conduction_offset_eV": -1.34, "work_of_separation_J_per_m2": 0.74, "shortest_distance_across_A": 1.73, "interface_dipole_eV": 0.99, "alignment": "staggered (type II), with the lower conduction edge in Bi₂Se₃O₁₀ and the higher valence edge in LaOS"}, "standard_errors": {}, "definitions": {"valence_offset_eV": "The film's valence edge less the substrate's.", "conduction_offset_eV": "The film's conduction edge less the substrate's.", "work_of_separation_J_per_m2": "The energy to part the interface into two relaxed slabs, with the film still strained.", "shortest_distance_across_A": "The shortest distance between an atom of the substrate and one of the film.", "interface_dipole_eV": "How far joining raises the film's levels against the substrate's, from where a common vacuum level puts them."}, "search": ["the learned potential PET-MAD, with D3's dispersion, relaxed 32 placings, and has a work of separation of 0.85 J/m² for this one", "LaOS ends, before relaxing and in one cell of its face, in LaS, O₂ at 0.9 Å, LaS at 1.6 Å, LaS at 2.8 Å", "Bi₂Se₃O₁₀ ends, before relaxing and in one cell of its face, in O, O at 0.3 Å, Se at 0.6 Å, O at 1.0 Å (the cut goes through a plane of O₂, and leaves it partly filled, with O)"], "other_endings": [], "bonding": "shortest distance across 1.73 Å (Se–O, the film's atom first); contacts within 1.17 times their covalent radii and 0.7 Å of both atoms' shortest: Se–O 0.8 per nm² at 1.73 Å, O–La 5.4 per nm² at 2.44–3.06 Å, Bi–S 0.8 per nm² at 2.85 Å", "structure": {"cell_A": [[5.923, 7.23, 0.0], [-11.845, 7.23, 0.0], [0.0, 0.0, 53.76]], "symbols": "La S O O S La La S O O S La La S O O S La La S O O S La La S O O S La La S O O S La La S O O S La La S O O S La La S O O S La La S O O S La La S O O S La La S O O S La La S O O S La La S O O S La La S O O S La La S O O S La La S O O S La La S O O S La La S O O S La La S O O S La La S O O S La O O Se O Bi Se O O O O Se O O O Bi Bi O O O Se O O O O Se Bi O Se O O O O Se O Bi Se O O O O Se O O O Bi Bi O O O Se O O O O Se Bi O Se O O O O Se O Bi Se O O O O Se O O O Bi Bi O O O Se O O O O Se Bi O Se O O O O Se O Bi Se O O O O Se O O O Bi Bi O O O Se O O O O Se Bi O Se O O O O Se O Bi Se O O O O Se O O O Bi Bi O O O Se O O O O Se Bi O Se O O O O Se O Bi Se O O O O Se O O O Bi Bi O O O Se O O O O Se Bi O Se O O", "substrate_atoms": 126, "positions_from_the_learned_potential_A": [[-5.91, 12.53, 7.55], [-2.09, 7.49, 7.22], [-1.38, 11.05, 8.21], [-4.57, 10.98, 8.28], [-9.52, 7.08, 8.64], [-5.96, 9.25, 8.98], [-2.97, 11.37, 9.89], [-6.63, 6.43, 10.14], [-1.49, 9.69, 10.77], [-4.45, 9.65, 10.84], [-5.14, 13.0, 11.48], [-2.97, 8.01, 11.67], [-5.92, 10.15, 12.62], [-8.14, 5.16, 12.82], [-1.48, 8.49, 13.46], [-4.44, 8.46, 13.52], [-3.7, 11.79, 14.17], [-5.92, 14.02, 14.36], [-2.96, 8.94, 15.33], [-0.74, 11.18, 15.52], [-1.48, 7.27, 16.17], [-4.44, 7.25, 16.23], [-5.18, 10.57, 16.87], [-8.88, 5.58, 17.07], [-5.92, 7.72, 18.03], [-2.22, 9.96, 18.23], [-7.4, 6.06, 18.87], [-4.44, 13.26, 18.93], [-3.7, 9.36, 19.57], [-5.92, 11.6, 19.77], [-8.86, 6.51, 20.76], [-0.78, 8.75, 20.86], [-7.42, 4.85, 21.53], [-4.45, 12.11, 21.61], [-5.19, 8.09, 22.24], [-2.98, 10.4, 22.52], [-5.85, 12.6, 23.45], [-2.24, 7.49, 23.64], [-1.43, 10.75, 24.13], [-4.71, 10.71, 24.11], [-9.66, 7.02, 24.92], [-5.78, 9.11, 25.07], [0.01, 5.3, 7.55], [-8.02, 7.49, 7.22], [-7.3, 11.05, 8.21], [1.36, 3.75, 8.28], [2.32, 7.08, 8.64], [-0.04, 2.02, 8.98], [2.95, 4.14, 9.89], [5.21, 6.43, 10.14], [-7.41, 9.69, 10.77], [1.47, 2.42, 10.84], [0.78, 5.77, 11.48], [-8.89, 8.01, 11.67], [-0.0, 2.92, 12.62], [3.7, 5.16, 12.82], [-7.4, 8.49, 13.46], [-10.36, 8.46, 13.52], [2.22, 4.56, 14.17], [0.0, 6.79, 14.36], [-8.88, 8.94, 15.33], [-6.66, 11.18, 15.52], [-7.4, 7.27, 16.17], [-10.36, 7.25, 16.23], [0.74, 3.34, 16.87], [2.96, 5.58, 17.07], [0.0, 0.49, 18.03], [-8.14, 9.96, 18.23], [4.44, 6.06, 18.87], [1.48, 6.03, 18.93], [-9.62, 9.36, 19.57], [0.0, 4.37, 19.77], [2.97, 6.48, 20.75], [-6.66, 8.77, 20.91], [-7.4, 12.03, 21.62], [1.5, 4.77, 21.59], [-11.13, 8.1, 22.26], [-8.94, 10.35, 22.49], [-0.01, 5.22, 23.38], [-8.08, 7.59, 23.67], [-7.53, 10.99, 24.4], [1.4, 3.47, 24.17], [2.09, 6.82, 24.93], [-0.03, 2.0, 24.97], [-5.91, 5.3, 7.55], [3.83, 7.49, 7.22], [-1.38, 3.82, 8.21], [-4.57, 3.75, 8.28], [-3.6, 7.08, 8.64], [-0.04, 9.25, 8.98], [-2.97, 4.14, 9.89], [-0.71, 6.43, 10.14], [-1.49, 2.46, 10.77], [1.47, 9.65, 10.84], [-5.14, 5.77, 11.48], [2.95, 8.01, 11.67], [0.0, 10.15, 12.62], [-2.22, 5.16, 12.82], [-1.48, 1.26, 13.46], [1.48, 8.46, 13.52], [-3.7, 4.56, 14.17], [-5.92, 6.79, 14.36], [2.96, 8.94, 15.33], [-0.74, 3.95, 15.52], [4.44, 7.27, 16.17], [1.48, 7.25, 16.23], [-5.18, 3.34, 16.87], [-2.96, 5.58, 17.07], [-0.0, 7.72, 18.03], [-2.22, 2.73, 18.23], [-1.48, 6.06, 18.87], [-4.44, 6.03, 18.93], [2.22, 9.36, 19.57], [-5.92, 4.37, 19.77], [-2.97, 6.5, 20.74], [-0.74, 1.5, 20.87], [-1.46, 4.85, 21.51], [-4.43, 4.84, 21.57], [0.71, 8.0, 22.15], [-2.99, 3.12, 22.49], [-5.91, 5.2, 23.47], [3.62, 7.48, 23.64], [-1.37, 3.54, 24.11], [-4.62, 3.37, 23.96], [-3.72, 6.82, 24.94], [-0.07, 9.13, 24.88], [3.03, 7.39, 46.54], [-6.35, 9.97, 46.0], [-5.14, 8.86, 46.07], [-7.46, 12.19, 45.09], [2.62, 6.27, 44.61], [-5.77, 12.59, 45.1], [0.25, 4.97, 44.77], [-5.86, 14.2, 44.67], [0.49, 2.22, 44.67], [-5.23, 8.45, 44.31], [0.78, 3.67, 43.94], [0.75, 7.79, 43.94], [2.4, 3.91, 43.72], [-5.42, 11.73, 43.65], [-7.07, 10.22, 43.45], [-3.47, 8.18, 42.86], [3.82, 6.48, 42.57], [-1.41, 7.06, 42.37], [0.1, 3.42, 42.44], [0.18, 7.48, 42.41], [-5.53, 9.59, 41.79], [-8.46, 8.86, 41.57], [-7.59, 11.34, 41.51], [0.92, 6.16, 41.77], [3.82, 5.65, 41.05], [-4.17, 12.04, 40.96], [-6.43, 13.41, 40.53], [-6.07, 9.42, 40.13], [-2.5, 8.88, 40.14], [-5.27, 7.98, 39.79], [0.68, 4.28, 39.8], [-5.04, 10.61, 39.46], [1.48, 2.84, 39.46], [-1.12, 6.09, 39.06], [5.49, 7.42, 38.65], [0.47, 6.6, 38.49], [3.53, 5.96, 38.14], [-8.84, 8.18, 38.12], [-7.84, 10.52, 37.88], [0.99, 2.69, 37.76], [-7.68, 12.0, 37.18], [-4.75, 8.81, 37.15], [-6.12, 12.5, 36.98], [0.45, 5.83, 36.96], [-3.94, 11.36, 36.67], [-9.27, 9.27, 36.22], [-10.71, 7.56, 35.93], [-7.1, 8.12, 35.91], [3.38, 4.58, 35.73], [-5.54, 8.62, 35.7], [0.59, 3.47, 35.13], [-5.39, 10.11, 35.02], [-4.38, 12.45, 34.77], [3.97, 7.44, 34.74], [-10.73, 6.8, 34.4], [2.01, 5.97, 34.24], [-0.26, 7.31, 33.83], [0.1, 3.32, 33.43], [-8.18, 10.01, 33.43], [0.9, 1.89, 33.09], [3.88, 5.41, 33.09], [1.13, 4.51, 32.76], [-7.16, 11.2, 32.76], [2.09, 7.22, 32.36], [-9.07, 8.56, 31.98], [3.69, 7.74, 31.87], [-11.24, 7.14, 31.46], [-5.62, 9.29, 31.36], [-4.92, 11.7, 30.95], [-7.73, 10.96, 31.1], [-4.62, 13.24, 30.49], [1.69, 2.5, 29.83], [0.08, 6.41, 30.3], [3.75, 6.85, 30.41], [2.23, 5.02, 30.07], [-6.28, 10.42, 29.38], [-7.66, 8.61, 29.39], [-3.75, 8.71, 29.1], [-5.1, 13.43, 28.92], [0.48, 2.63, 28.72], [-7.82, 11.95, 28.73], [0.42, 4.24, 28.37], [2.21, 6.41, 28.22], [0.77, 1.75, 27.35], [-7.67, 7.74, 27.9], [4.58, 6.8, 28.15], [-6.0, 8.05, 27.42], [-7.97, 11.47, 26.09], [-7.08, 10.24, 26.8], [-6.95, 12.83, 26.14], [-5.86, 7.39, 46.54], [-3.39, 2.74, 46.0], [-2.18, 1.63, 46.07], [-4.5, 4.96, 45.09], [-6.26, 6.27, 44.61], [-2.81, 5.36, 45.1], [-2.71, 12.2, 44.77], [-2.9, 6.97, 44.67], [-2.47, 9.45, 44.67], [3.66, 8.45, 44.31], [-2.18, 10.9, 43.94], [-8.14, 7.79, 43.94], [-0.56, 11.14, 43.72], [-2.46, 4.5, 43.65], [-4.11, 2.99, 43.45], [-0.51, 0.95, 42.86], [-5.06, 6.48, 42.57], [-10.3, 7.06, 42.37], [-2.86, 10.65, 42.44], [-8.7, 7.48, 42.41], [-2.57, 2.36, 41.79], [0.42, 8.86, 41.57], [-4.62, 4.11, 41.51], [-7.96, 6.16, 41.77], [-5.06, 5.65, 41.05], [-1.2, 4.81, 40.96], [-3.47, 6.18, 40.53], [-3.11, 2.19, 40.13], [0.46, 1.65, 40.14], [3.61, 7.98, 39.79], [-2.28, 11.51, 39.8], [-2.07, 3.38, 39.46], [-1.48, 10.07, 39.46], [-4.08, 13.32, 39.06], [-3.39, 7.42, 38.65], [-8.42, 6.6, 38.49], [-5.35, 5.96, 38.14], [0.05, 8.18, 38.12], [-4.88, 3.29, 37.88], [-1.97, 9.92, 37.76], [-4.72, 4.77, 37.18], [-1.79, 1.58, 37.15], [-3.16, 5.27, 36.98], [-8.44, 5.83, 36.96], [-0.98, 4.13, 36.67], [-0.39, 9.27, 36.22], [-1.82, 7.56, 35.93], [1.79, 8.12, 35.91], [-5.5, 4.58, 35.73], [3.35, 8.62, 35.7], [-2.37, 10.7, 35.13], [-2.42, 2.88, 35.02], [-1.42, 5.22, 34.77], [-4.91, 7.44, 34.74], [-1.85, 6.8, 34.4], [-6.87, 5.97, 34.24], [-9.14, 7.31, 33.83], [-2.86, 10.55, 33.43], [0.71, 10.01, 33.43], [-2.06, 9.12, 33.09], [-5.0, 5.41, 33.09], [-1.83, 11.74, 32.76], [-4.19, 3.97, 32.76], [-6.8, 7.22, 32.36], [-0.16, 8.51, 31.96], [-5.18, 7.75, 31.79], [-2.18, 7.09, 31.37], [-2.72, 2.06, 31.43], [-1.67, 4.44, 31.07], [-4.76, 3.8, 31.09], [-1.49, 5.94, 30.41], [-1.7, 10.34, 29.43], [-8.93, 6.32, 30.72], [-5.24, 6.88, 30.27], [-6.81, 5.22, 30.36], [-3.16, 3.1, 29.55], [1.23, 8.71, 29.39], [-0.91, 2.01, 29.36], [-2.23, 5.86, 28.93], [-2.76, 9.79, 28.27], [-5.27, 4.82, 28.63], [-3.74, 10.95, 27.66], [-7.6, 6.15, 28.43], [-1.99, 8.9, 27.12], [1.5, 7.97, 27.86], [-4.18, 6.83, 27.94], [3.0, 8.72, 27.56], [-6.18, 4.28, 27.18], [0.79, 10.27, 26.8], [-5.76, 5.53, 26.14]], "relaxed_positions_A": [[-5.91, 12.53, 7.55], [-2.09, 7.49, 7.22], [-1.38, 11.05, 8.21], [-4.57, 10.98, 8.28], [-9.52, 7.08, 8.64], [-5.96, 9.25, 8.98], [-2.97, 11.37, 9.89], [-6.63, 6.43, 10.14], [-1.49, 9.69, 10.77], [-4.45, 9.65, 10.84], [-5.14, 13.0, 11.48], [-2.97, 8.01, 11.67], [-5.92, 10.15, 12.62], [-8.14, 5.16, 12.82], [-1.48, 8.49, 13.46], [-4.44, 8.46, 13.52], [-3.7, 11.79, 14.17], [-5.92, 14.02, 14.36], [-2.96, 8.94, 15.33], [-0.74, 11.18, 15.52], [-1.48, 7.27, 16.17], [-4.44, 7.25, 16.23], [-5.18, 10.57, 16.87], [-8.88, 5.58, 17.07], [-5.92, 7.72, 18.03], [-2.22, 9.96, 18.23], [-7.4, 6.06, 18.87], [-4.44, 13.26, 18.93], [-3.7, 9.36, 19.57], [-5.92, 11.6, 19.77], [-8.86, 6.51, 20.74], [-0.78, 8.74, 20.93], [-7.43, 4.85, 21.56], [-4.45, 12.11, 21.64], [-5.18, 8.06, 22.27], [-2.99, 10.39, 22.52], [-5.84, 12.62, 23.44], [-2.23, 7.46, 23.74], [-1.43, 10.74, 24.17], [-4.71, 10.7, 24.13], [-9.69, 6.97, 25.07], [-5.8, 9.11, 25.05], [0.01, 5.3, 7.55], [-8.02, 7.49, 7.22], [-7.3, 11.05, 8.21], [1.36, 3.75, 8.28], [2.32, 7.08, 8.64], [-0.04, 2.02, 8.98], [2.95, 4.14, 9.89], [5.21, 6.43, 10.14], [-7.41, 9.69, 10.77], [1.47, 2.42, 10.84], [0.78, 5.77, 11.48], [-8.89, 8.01, 11.67], [0.0, 2.92, 12.62], [3.7, 5.16, 12.82], [-7.4, 8.49, 13.46], [-10.36, 8.46, 13.52], [2.22, 4.56, 14.17], [0.0, 6.79, 14.36], [-8.88, 8.94, 15.33], [-6.66, 11.18, 15.52], [-7.4, 7.27, 16.17], [-10.36, 7.25, 16.23], [0.74, 3.34, 16.87], [2.96, 5.58, 17.07], [0.0, 0.49, 18.03], [-8.14, 9.96, 18.23], [4.44, 6.06, 18.87], [1.48, 6.03, 18.93], [-9.62, 9.36, 19.57], [0.0, 4.37, 19.77], [2.98, 6.5, 20.73], [-6.65, 8.75, 20.95], [-7.39, 12.06, 21.63], [1.5, 4.77, 21.6], [-11.12, 8.13, 22.29], [-8.93, 10.36, 22.45], [0.02, 5.22, 23.4], [-8.14, 7.56, 23.77], [-7.54, 11.01, 24.44], [1.45, 3.47, 24.21], [2.12, 6.83, 25.06], [0.02, 2.01, 25.0], [-5.91, 5.3, 7.55], [3.83, 7.49, 7.22], [-1.38, 3.82, 8.21], [-4.57, 3.75, 8.28], [-3.6, 7.08, 8.64], [-0.04, 9.25, 8.98], [-2.97, 4.14, 9.89], [-0.71, 6.43, 10.14], [-1.49, 2.46, 10.77], [1.47, 9.65, 10.84], [-5.14, 5.77, 11.48], [2.95, 8.01, 11.67], [0.0, 10.15, 12.62], [-2.22, 5.16, 12.82], [-1.48, 1.26, 13.46], [1.48, 8.46, 13.52], [-3.7, 4.56, 14.17], [-5.92, 6.79, 14.36], [2.96, 8.94, 15.33], [-0.74, 3.95, 15.52], [4.44, 7.27, 16.17], [1.48, 7.25, 16.23], [-5.18, 3.34, 16.87], [-2.96, 5.58, 17.07], [0.0, 7.72, 18.03], [-2.22, 2.73, 18.23], [-1.48, 6.06, 18.87], [-4.44, 6.03, 18.93], [2.22, 9.36, 19.57], [-5.92, 4.37, 19.77], [-2.97, 6.49, 20.73], [-0.75, 1.5, 20.91], [-1.45, 4.86, 21.55], [-4.44, 4.84, 21.59], [0.73, 8.01, 22.18], [-2.97, 3.14, 22.5], [-5.93, 5.2, 23.46], [3.61, 7.49, 23.74], [-1.33, 3.53, 24.16], [-4.61, 3.4, 24.02], [-3.73, 6.79, 25.01], [-0.04, 9.13, 24.87], [2.97, 7.38, 46.58], [-6.4, 9.97, 46.04], [-5.19, 8.85, 46.1], [-7.52, 12.19, 45.12], [2.57, 6.26, 44.65], [-5.83, 12.58, 45.14], [0.2, 4.96, 44.81], [-5.92, 14.2, 44.71], [0.44, 2.22, 44.7], [-5.28, 8.44, 44.34], [0.73, 3.66, 43.98], [0.7, 7.79, 43.97], [2.35, 3.9, 43.76], [-5.48, 11.72, 43.68], [-7.13, 10.21, 43.48], [-3.52, 8.17, 42.89], [3.77, 6.47, 42.61], [-1.47, 7.05, 42.41], [0.05, 3.42, 42.48], [0.13, 7.48, 42.44], [-5.58, 9.58, 41.83], [-8.52, 8.86, 41.61], [-7.64, 11.33, 41.54], [0.87, 6.16, 41.8], [3.77, 5.64, 41.09], [-4.22, 12.03, 41.0], [-6.48, 13.4, 40.57], [-6.12, 9.42, 40.17], [-2.56, 8.87, 40.17], [-5.32, 7.98, 39.82], [0.62, 4.27, 39.83], [-5.09, 10.6, 39.49], [1.43, 2.83, 39.49], [-1.17, 6.09, 39.09], [5.44, 7.42, 38.69], [0.42, 6.59, 38.53], [3.48, 5.95, 38.17], [-8.89, 8.18, 38.15], [-7.9, 10.51, 37.91], [0.94, 2.68, 37.8], [-7.74, 12.0, 37.22], [-4.8, 8.81, 37.18], [-6.17, 12.49, 37.02], [0.4, 5.83, 36.99], [-4.0, 11.35, 36.71], [-9.32, 9.26, 36.25], [-10.76, 7.56, 35.97], [-7.15, 8.11, 35.95], [3.33, 4.57, 35.77], [-5.59, 8.62, 35.74], [0.54, 3.46, 35.16], [-5.44, 10.11, 35.05], [-4.43, 12.44, 34.81], [3.92, 7.44, 34.78], [-10.78, 6.79, 34.44], [1.96, 5.97, 34.27], [-0.31, 7.3, 33.86], [0.05, 3.32, 33.46], [-8.23, 10.0, 33.47], [0.85, 1.88, 33.12], [3.83, 5.4, 33.13], [1.08, 4.5, 32.79], [-7.21, 11.19, 32.79], [2.04, 7.22, 32.39], [-9.1, 8.54, 31.97], [3.65, 7.75, 31.9], [-11.25, 7.18, 31.47], [-5.67, 9.3, 31.35], [-5.02, 11.75, 30.97], [-7.79, 10.93, 31.15], [-4.67, 13.27, 30.5], [1.67, 2.53, 29.95], [0.07, 6.42, 30.4], [3.7, 6.87, 30.45], [2.23, 5.07, 30.08], [-6.32, 10.41, 29.35], [-7.68, 8.62, 29.36], [-3.74, 8.64, 29.19], [-5.14, 13.46, 28.93], [0.46, 2.64, 28.82], [-7.87, 11.99, 28.78], [0.43, 4.25, 28.49], [2.16, 6.46, 28.27], [0.77, 1.77, 27.45], [-7.66, 7.73, 27.89], [4.52, 6.75, 28.09], [-5.97, 8.05, 27.46], [-8.04, 11.45, 26.04], [-7.15, 10.21, 26.82], [-6.93, 12.78, 26.2], [-5.91, 7.38, 46.58], [-3.44, 2.74, 46.04], [-2.23, 1.62, 46.1], [-4.56, 4.96, 45.12], [-6.32, 6.26, 44.65], [-2.87, 5.35, 45.14], [-2.76, 12.2, 44.81], [-2.96, 6.97, 44.71], [-2.52, 9.45, 44.7], [3.6, 8.44, 44.34], [-2.23, 10.89, 43.98], [-8.19, 7.79, 43.97], [-0.61, 11.13, 43.76], [-2.51, 4.49, 43.68], [-4.16, 2.98, 43.48], [-0.56, 0.94, 42.89], [-5.11, 6.47, 42.61], [-10.35, 7.05, 42.41], [-2.91, 10.65, 42.48], [-8.76, 7.48, 42.44], [-2.62, 2.35, 41.83], [0.37, 8.86, 41.61], [-4.68, 4.1, 41.54], [-8.02, 6.16, 41.8], [-5.11, 5.64, 41.09], [-1.26, 4.8, 41.0], [-3.52, 6.17, 40.57], [-3.16, 2.19, 40.17], [0.41, 1.64, 40.17], [3.56, 7.98, 39.82], [-2.34, 11.5, 39.83], [-2.13, 3.37, 39.49], [-1.53, 10.06, 39.49], [-4.13, 13.32, 39.09], [-3.44, 7.42, 38.69], [-8.47, 6.59, 38.53], [-5.4, 5.95, 38.17], [-0.0, 8.18, 38.15], [-4.93, 3.28, 37.91], [-2.02, 9.91, 37.8], [-4.77, 4.77, 37.22], [-1.84, 1.58, 37.18], [-3.21, 5.26, 37.02], [-8.49, 5.83, 36.99], [-1.04, 4.12, 36.71], [-0.44, 9.26, 36.25], [-1.88, 7.56, 35.97], [1.74, 8.11, 35.95], [-5.55, 4.57, 35.77], [3.29, 8.62, 35.74], [-2.42, 10.69, 35.16], [-2.48, 2.88, 35.05], [-1.47, 5.21, 34.81], [-4.97, 7.44, 34.78], [-1.9, 6.79, 34.44], [-6.92, 5.97, 34.27], [-9.2, 7.3, 33.86], [-2.91, 10.55, 33.46], [0.65, 10.0, 33.47], [-2.11, 9.11, 33.12], [-5.05, 5.4, 33.13], [-1.88, 11.73, 32.79], [-4.25, 3.96, 32.79], [-6.85, 7.22, 32.39], [-0.2, 8.5, 31.98], [-5.24, 7.76, 31.8], [-2.18, 7.11, 31.43], [-2.76, 2.07, 31.45], [-1.7, 4.45, 31.14], [-4.81, 3.79, 31.14], [-1.51, 5.94, 30.47], [-1.69, 10.31, 29.54], [-8.98, 6.31, 30.72], [-5.27, 6.85, 30.34], [-6.8, 5.2, 30.35], [-3.19, 3.11, 29.55], [1.19, 8.73, 29.43], [-0.94, 2.05, 29.45], [-2.2, 5.86, 28.97], [-2.78, 9.77, 28.39], [-5.3, 4.79, 28.67], [-3.78, 10.94, 27.88], [-7.6, 6.15, 28.45], [-2.02, 8.93, 27.19], [1.47, 8.01, 27.89], [-4.14, 6.8, 27.83], [2.97, 8.78, 27.64], [-6.2, 4.29, 27.2], [0.8, 10.28, 26.85], [-5.72, 5.56, 26.21]], "largest_force_eV_per_A": 0.07}, "notes_on_the_results": {"warnings": ["Bi₂Se₃O₁₀'s bare levels, and so the dipole, are those of its partly filled plane, and may be far from a real surface's. So may the line-up, where the crystals hardly bond.", "The joined cell has rearranged, moving an atom of O in Bi₂Se₃O₁₀ by 1.6 Å, and another search could end elsewhere.", "The comparison with measurements had no search of the whole zone, and took every spin–orbit shift from r²SCAN, so it doesn't test how the edges of Bi₂Se₃O₁₀ are found here."]}, "run_times": ["structure search with the learned potential PET-MAD and D3 (306 atoms): 874 s on 16 vCPUs (Intel Xeon).", "r²SCAN+rVV10 potentials and edges of a bulk crystal in our DFT code, 2 runs (12 to 30 atoms): 8 to 12 s each on 16 vCPUs (AMD EPYC).", "HSE06 band edges of a bulk crystal in our DFT code (12 atoms): 12 s on 16 vCPUs (AMD EPYC).", "HSE06 band edges of a bulk crystal in our DFT code (30 atoms): 10 s on 60 vCPUs (AMD EPYC).", "r²SCAN+rVV10 relaxation of a slab in our DFT code, 3 runs (126 to 306 atoms): 210 to 1,913 s each on 16 vCPUs (Intel Xeon).", "r²SCAN+rVV10 single point of a slab in our DFT code, 3 runs (126 to 306 atoms): 62 to 517 s each on 16 vCPUs (AMD EPYC, Intel Xeon).", "HSE06 band edges of LaOS, at listed points and over the zone, in our DFT code (12 atoms): 28 s on 16 vCPUs (Intel Xeon).", "HSE06 band edges of Bi₂Se₃O₁₀, at listed points and over the zone, in our DFT code (30 atoms): 31 s on 16 vCPUs (Intel Xeon).", "HSE06 band edges of Bi₂Se₃O₁₀ over the zone, without and with spin–orbit coupling, each started from r²SCAN, in our DFT code (30 atoms): 659 s on 16 vCPUs (Intel Xeon)."]}